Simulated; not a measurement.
{"formula": "Cs2Li3GaS4", "space_group": "Ibam", "property": "effective masses", "method": {"name": "r²SCAN without spin–orbit coupling or phonons, as the bare bands' conductivity masses, averaged over each edge's carriers at 300 K", "program": "The DFT code and BoltzTraP2 26.3.1", "known_error": "In our tests against HSE06 with spin–orbit coupling, r²SCAN's mean masses were 8% off for the electrons of 12 semiconductors and 13% off for the holes of nine, which were mostly too light."}, "notes": ["A carrier's mass is the harmonic mean over directions.", "The distance to the next band is the least at one k-point, among the states within 0.1 eV of the edge.", "Coordinates of k are in the reciprocal axes of the conventional cell.", "The remaining notes are on the crystal's structure and ground state.", "The gap in r²SCAN is typically 20 to 30% too narrow, by our tests."], "structure": {"cell": {"a": 5.845, "b": 11.644, "c": 13.995}, "sites": [["Cs", "8j", 0.2381, 0.1266, 0], ["Li", "4a", 0, 0, 0.25], ["Li", "8g", 0, 0.2432, 0.25], ["Ga", "4b", 0.5, 0, 0.25], ["S", "16k", 0.2298, 0.3822, 0.1594]], "relaxed_in": "r²SCAN", "starting_structure": "a guess, made by putting other elements into another crystal's structure, and relaxing or resizing it with learned potentials"}, "values": {"electron_mass_mₑ": 0.49, "electron_masses_by_direction_mₑ": {"along c": 0.48, "along b": 0.49, "along a": 0.5}, "electron_density_of_states_mass_mₑ": 0.48, "effective_density_of_conduction_states_at_300_K_per_cm3": 8.4e+18, "conduction_bottom_at": "zone-boundary point k = (0, 0, 1)", "distance_to_the_next_conduction_band_eV": 0.35, "hole_mass_mₑ": 2.4, "hole_masses_by_direction_mₑ": {"along c": 1.8, "along a": 2.5, "along b": 3.6}, "hole_density_of_states_mass_mₑ": 2.4, "effective_density_of_valence_states_at_300_K_per_cm3": 9.2e+19, "valence_top_at": "zone-boundary point k = (0, 0, 1)", "distance_to_the_next_valence_band_eV": 0.02}, "ground_state": {"method": "r²SCAN", "program": "dft", "energy_above_hull_meV_per_atom": 0, "magnetic_order": "none"}, "run_times": {"this_property": ["r²SCAN single point with band energies, 5 runs (20 atoms, 24 k-points): from 9 s (bands at 30 k-points) to 33 s (bands at 320 k-points) on 16 vCPUs, summing to 1.8 min.", "BoltzTraP2, band interpolation and Boltzmann transport (20 atoms, 8 bands, 446 irreducible k-points): 4 s on 4 vCPUs (AMD EPYC).", "Together these used 29 vCPU-minutes."]}}